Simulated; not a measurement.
{"formula": "YMg4Zn", "space_group": "Pmma", "property": "plasma frequency and Fermi velocity", "method": {"name": "r²SCAN", "program": "The DFT code and BoltzTraP2 26.3.1", "known_error": "In our tests on 28 metals, its plasma frequencies missed the measured ones by 13% in the median and were mostly too high, most of all in the magnets Fe and FeSn, at 1.7 and 2.6 times the measured."}, "notes": ["BoltzTraP2 interpolated the bands from 2295 irreducible k-points. The sums over the Fermi surface are at 300 K, without spin–orbit coupling. The plasma frequency is Drude's, unscreened. All electrons are taken to have one mean free path λ, which isn't calculated. Correlations that make electrons heavier are left out."], "caution": "The crystal's structure or ground state is in some doubt; see the notes after the results.", "values": {"plasma_frequency_eV": 3.89, "rms_fermi_velocity_1e5_m_per_s": 5.76, "resistivity_times_mean_free_path_1e-16_ohm_m2": 19.6, "lowest_plasma_frequency_eV": 3.13, "highest_plasma_frequency_eV": 4.48, "resistivity_times_mean_free_path_along_best_axis_1e-16_ohm_m2": 15.8, "resistivity_times_mean_free_path_along_worst_axis_1e-16_ohm_m2": 27.0}, "structure": {"cell": {"a": 8.154, "b": 4.404, "c": 7.599}, "sites": [["Y", "2e", 0.25, 0, 0.3856], ["Mg", "2a", 0, 0, 0], ["Mg", "2f", 0.25, 0.5, 0.0508], ["Mg", "4j", 0.0594, 0.5, 0.6905], ["Zn", "2e", 0.25, 0, 0.7747]], "relaxed_in": "r²SCAN", "starting_structure": "a guess, made by putting other elements into a known structure and scaling its cell"}, "ground_state": {"method": "r²SCAN", "program": "dft", "energy_above_hull_meV_per_atom": 50, "magnetic_order": "none"}, "notes_on_the_results": {"notes": ["The plasma frequency is 4.48 eV along b, 3.95 along a and 3.13 along c, with a root mean square of 3.89. On their own k-mesh, these sums have 0.40 states per eV and atom at the Fermi level.", "The resistivity times λ is 15.8 × 10⁻¹⁶ Ω m² along b, 18.8 along a and 27.0 along c, with a harmonic mean of 19.6.", "The remaining notes are on the crystal's structure and ground state.", "Another structure of this formula, one built by analogy in space group Cmmm, lies 49 meV per atom below the crystal."]}, "run_times": {"this_property": ["r²SCAN single point with band energies, 10 runs (12 atoms, 168 k-points): from 12 s (bands at 150 k-points) to 72 s (bands at 1,147 k-points) on 16 vCPUs (Intel Xeon), summing to 5.0 min.", "BoltzTraP2, band interpolation and Boltzmann transport, 5 runs (12 atoms): from 3 s (9 bands, 60 irreducible k-points) to 35 s (10 bands, 2,295 irreducible k-points) on 4 vCPUs (AMD EPYC), summing to 56 s.", "Together these used 83 vCPU-minutes."]}}